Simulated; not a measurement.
{"property": "migration barrier, by several methods", "host": "InGaAs2", "host_structure": "ordered zinc-blende", "defect": "interstitial K", "charge": 1, "unpaired_electrons": 0, "definition": "The highest point of the lowest path that was found on which the guest can travel without end in at least one direction, counted from the defect's lowest form (a form is a relaxed local minimum), at a fixed charge and spin. As for diffusion in equilibrium, the path needn't pass through that form, though a guest that starts there has to get out of it first. The guest may take a host atom's site while that atom stays beside it (within 3.3 Å for the lowest form, unless the path has a lower one, and about 4.7 Å on the way, or 0.3 Å more in the larger cell). It leaves out the energy to form the defect, and any trapping at others. That path is r²SCAN's, for travel in all three dimensions, to within about 0.05 eV. Only this charge was tried. It needn't be the stable one at a given Fermi level.", "in_every_method": "The structures are r²SCAN's, in fixed supercells on the host's r²SCAN lattice, and the other methods' values are at those. A method shares the doubts of those that it builds on. There is no zero-point, thermal or spin–orbit term, and the two functionals have no added dispersion term. The values are for supercells with no spin polarisation, and a state with opposite moments on two parts of the defect can be lower. A charged cell has a uniform background, and no correction, which would nearly cancel in a barrier.", "check_against_measurements": "The measured barriers were of guests and vacancies, mostly in silicon, all under 2.1 eV, and none of a halogen. RPA+ and CCSD(T) came no nearer than r²SCAN. The search can miss a lower form or path, which no later method would mend, and a measured barrier can include trapping or be along a harder direction.", "methods": [{"method": "r²SCAN", "program": "dft", "how": "Plane-wave PAW DFT, on the host's r²SCAN lattice, with the supercell fixed and all atoms free. Forms were relaxed from many starts and joined by climbing-image elastic bands, in r²SCAN at 420 eV, in 64 sites with 2×2×2 k-points. The search then went on from its low forms and hops in 144 sites with one mean-value k-point. In all it took 97 relaxations and 57 bands in r²SCAN. r²SCAN's barrier is from single points on the deciding structures, at 520 eV with 2×2×2 k-points. Those runs were made earlier, and aren't among the times below.", "known_error": "It missed 20 measured barriers in covalent semiconductors by 0.11 eV on average (at worst 0.75 too low).", "barrier_eV": 1.04}, {"method": "HSE06", "program": "dft", "how": "r²SCAN's value, plus the change from r²SCAN to HSE06 in self-consistent single points, in 64 sites at 520 eV with 2×2×2 k-points.", "known_error": "It missed 20 measured barriers in covalent semiconductors by 0.14 eV on average (at worst 0.76 too low).", "barrier_eV": 1.03}, {"method": "RPA+ on r²SCAN's orbitals", "program": "dft", "how": "r²SCAN's value, plus the change from r²SCAN to exact exchange with random-phase correlation and a local short-range correction, evaluated once on r²SCAN's orbitals. That is for the whole cell of 64 sites at 500 eV, without the cores' correlation, at the one k-point (½, ½, 0).", "known_error": "It missed 19 measured barriers in covalent semiconductors by 0.11 eV on average (at worst 0.78 too low). Another k-point moved its change by up to 0.24 eV in a test with a small gap, and by 0.03 or less in four others.", "barrier_eV": 1.01, "each_run_with_its_scf": ["33.4 minutes on 32 vCPUs, with 27 GiB", "35.0 minutes on 32 vCPUs, with 27 GiB"]}, {"method": "RPA+ on HSE06's orbitals", "program": "dft", "how": "HSE06's value, plus the change from HSE06 to exact exchange with random-phase correlation and a local short-range correction, evaluated once on HSE06's orbitals. That is for the whole cell of 64 sites at 500 eV, without the cores' correlation, at the one k-point (½, ½, 0).", "known_error": "It missed 20 measured barriers in covalent semiconductors by 0.11 eV on average (at worst 0.77 too low). Other k-points moved its change by up to 0.05 eV in five hops in Si and Ge.", "doubts": ["Some of these results are doubtful; see the notes after them."], "barrier_eV": 1.02, "each_run_with_its_scf": ["63.8 minutes on 60 vCPUs, with 48 GiB", "55.4 minutes on 60 vCPUs, with 49 GiB"], "notes_on_the_results": {"doubts": ["The program warned of gap_may_close, as given below."]}}, {"method": "CCSD(T) embedded in RPA+", "program": "dft", "how": "The value in RPA+ on HSE06's orbitals, plus the change when coupled cluster with singles, doubles and perturbative triples replaces it for a region around the defect, in the same cell and at the same k-point. It keeps about 8 to 11 virtual natural orbitals for each occupied one, with an MP2 correction for more. The rest of the crystal stays in RPA+.", "known_error": "It missed 20 measured barriers in covalent semiconductors by 0.11 eV on average (at worst 0.73 too low). A larger region or more virtual orbitals moved it by up to 0.03 eV in five simple closed-shell hops.", "why_null": "It wasn't run, since a region of whole shells, with all the nearest neighbours of the atoms that change, would have over about 48 occupied orbitals, the limit that was set for these machines' memory.", "barrier_eV": null}], "warnings_in_those_runs": {"gap_may_close": "In an SCF for embedding: The band gap may be spurious or overestimated because this calculation uses exact exchange with too few k-points."}, "structures": {"about": "r²SCAN's places in the smaller cell, in Å, of the atoms near the change, at the minimum and then at the saddle, where like atoms are paired by nearness. The saddle needn't lie beside the minimum, so the arrows needn't show a single hop, and an atom's periodic image may be nearer to the guest than the place that is shown.", "unit_cell_ang": [[4.153, 0.0, 0.0], [0.0, 4.153, 0.0], [0.0, 0.0, 5.924]], "supercell_ang": [[0.0, 0.0, 11.847], [8.305, 8.305, 5.924], [-8.305, 8.305, -5.924]], "atoms": ["K 0.00 0.00 0.00 → -1.85 -0.53 0.15", "Ga -2.26 0.00 -1.67 → -2.11 0.98 -2.21", "As -2.09 -2.13 -0.15 → -2.05 -3.38 0.76", "Ga -2.08 -4.17 -1.53 → -2.06 -4.27 -1.46", "As -4.28 0.00 -2.97 → -4.20 0.05 -2.95", "As 0.00 0.00 -2.98 → 0.01 0.06 -2.94", "As -2.09 2.13 -0.15 → -2.08 2.41 -0.20", "In -4.14 -2.07 1.47 → -4.26 -2.27 1.59", "In 0.00 -2.37 1.62 → 0.19 -2.35 1.67", "Ga 2.26 0.00 -1.67 → 2.08 0.05 -1.48", "In 0.00 2.36 1.62 → 0.01 2.11 1.49", "As 2.10 -2.13 -0.15 → 2.02 -2.08 -0.19", "As 2.10 2.13 -0.15 → 2.06 2.07 -0.07", "As 0.00 0.00 3.04 → -0.01 -0.05 3.01", "As -2.07 -6.23 -0.17 → -2.08 -6.43 -0.24"]}, "run_times": ["r²SCAN single point, in the DFT code, 2 runs (65 atoms): 39 s each on 16 vCPUs (AMD EPYC).", "HSE06 single point, in the DFT code, 2 runs (65 atoms): 227 s each on 16 vCPUs (AMD EPYC).", "RPA+ single point on r²SCAN's orbitals, in the DFT code, 2 runs (65 atoms): 2,006 to 2,102 s each on 32 vCPUs (AMD EPYC).", "RPA+ single point on HSE06's orbitals, in the DFT code, with no result, 2 runs (65 atoms): 725 to 1,038 s each on 32 vCPUs (AMD EPYC).", "RPA+ single point on HSE06's orbitals, in the DFT code, 2 runs (65 atoms): 3,326 to 3,827 s each on 60 vCPUs (Intel Xeon)."]}